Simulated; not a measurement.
{"material": "I4₁md NbAs(001) on Fd-3m C(100)", "family": "metals on semiconductors and insulators", "design": {"substrate": "C", "film": "NbAs", "fit": 1}, "method": "One abrupt interface between two stoichiometric slabs in vacuum, at 0 K, with the film strained to the substrate. The bulk runs that line the slabs up are on that build too, but HSE06's edges are from an earlier one, and keep the places that they have there against the middle of r²SCAN+rVV10's gap. Indices are on the axes of each space group's standard setting. Each crystal was relaxed beforehand in r²SCAN+rVV10 in VASP. The learned potential PET-MAD ranked its faces and endings, and with D3 chose the arrangement, and but for magnetic metals and some other magnets set the film's thinning and inner displacements and each slab's far face, which DFT holds as they are. On earlier builds of our DFT code (PAW, 480 eV, dipole correction), r²SCAN+rVV10 first relaxed up to 6 Å on each side of the interface, and the same atoms of each slab alone, for up to three pairs of endings. The reported pair is the one that then had the highest work of separation less the cost of its two cuts, which is the potential's less what the bare slabs gain in DFT. The (001) of NbAs is cut with its metal outermost. Wherever its bare slab's outer plane isn't yet wholly of As, the method starts that slab again with its outer bilayer slid and turned over, so that each Nb lies over an atom of As in the next bilayer, and each As over one of Nb. The film is then joined to the substrate again. PET-MAD, with D3, tries 48 placings of the two relaxed slabs as rigid bodies, and r²SCAN+rVV10 relaxes the best. That cell ends within 0.05 J/m² of the first, so the first is reported. In the reported joined cell, NbAs's outer plane is still wholly of Nb. The other bare slab is the search's own, and may not be its lowest. Band edges are those of the unstrained bulk crystals in HSE06, plus any spin–orbit shift, lined up by the atoms' potentials in each slab's middle, and followed to the interface along any field there.", "check_against_measurements": {"summary": "The barriers were compared with published measurements on 249 pairs, whatever face was measured and with a pair's two barriers related by its measured gap, and were 0.45 eV off for electrons and 0.53 for holes (root mean square), with the largest misses on wide gaps. Their differences between two substrates under one metal beat predicting none, though for electrons only narrowly without the gaps of over 5 eV, but those between two metals on one substrate didn't: they were 0.44 eV off against 0.38, though 70% of those measured at 0.2 eV or more had the right sign. The works were compared with those of 62 pairs, mostly from liquid drops on ceramics or glass and then raised by 28% (the median by which the solid metals' calculated surface energies exceed their liquids' measured surface tensions), and were 0.76 J/m² too high on average, most of all on nitrides, SiC and diamond, and their differences were worse than predicting none (1.04 against 0.54 J/m²). The dipole is unchecked. Where two metals' barriers were calculated to differ by 0.65 eV or more, the measured difference was typically a third of that, so a ranking of metals is the calculation's, and may not hold in real contacts. The 25 electron barriers that were calculated at 0.6 eV or less, with 1.5 eV or more for holes, were 0.5 eV too low on average. About a fifth of the library was added after this comparison: most of its magnets, ordered alloys and semimetals, every crystal of over 24 atoms, and those with Pr, Nd or a noble gas. Eleven electron barriers with those metals, seven of them Cr's, were then 0.77 eV off, or 0.43 without Cr on BN, which was 2.2 eV too low. Three more were stopped unfinished.", "properties": {"electron barrier": {"bar": "missed, with an error in a change of substrate of 0.63 eV, against a bar of 0.40 and 1.31 for predicting no change", "least_change_taken_as_resolved": "0.65 eV"}, "hole barrier": {"bar": "missed, with an error in a change of substrate of 0.80 eV, against a bar of 0.40 and 1.71 for predicting no change", "least_change_taken_as_resolved": "0.8 eV"}}, "failed": {"a barrier's change between two metals on one substrate": "an error of 0.44 eV, against a bar of 0.40 and 0.38 for predicting no change", "work of separation": "an error in a change of 1.04 J/m², against a bar of 0.45 and 0.54 for predicting no change"}}, "known_limit": "Against measurements of liquid metals on crystals with a gap, this method's works of separation did worse than predicting no change. They are those of ideal, clean faces, and can be many times the measured ones, above all on diamond, SiC and nitrides. Our DFT code often warns that a k-mesh, which is shifted off Γ, lacks the crystal's symmetry. For 107 bulk crystals with that warning, the HSE06 gaps were within 0.1 eV of VASP's. Its effect on the slabs is untested.", "warnings": ["Nothing tests how far the two crystals would react in time, or whether this interface could be grown. Other faces, endings or oxygen contents can give very different values."], "caution": "Some of these results are doubtful; see the notes after them.", "substrate": {"formula": "C", "space_group": "Fd-3m", "lattice_lengths_A": [3.559, 3.559, 3.559], "face": "(100)", "cells_in_the_ending": 1, "outer_planes_before_relaxing": "C, C at 0.9 Å, C at 1.8 Å, C at 2.7 Å", "hse06_gap_eV": 5.3, "r2scan_rvv10_gap_without_spin_orbit_coupling_eV": 4.33, "spin_orbit_coupling_included": false, "bare_ionisation_energy_eV": null, "bare_electron_affinity_eV": null}, "film": {"formula": "NbAs", "space_group": "I4_1md", "lattice_lengths_A": [3.454, 3.454, 11.718], "face": "(001)", "cells_in_the_ending": 1, "outer_planes_before_relaxing": "Nb, As at 1.0 Å, Nb at 2.9 Å", "on_the_relaxed_bare_face": "each element's outermost atom lies at a depth of 0.0 Å for As and 0.9 Å for Nb", "note": "The lattice lengths are the unstrained crystal's, and the bare levels the strained film's.", "bare_work_function_eV": 4.54}, "fit": "1 cell of NbAs(001) on 2 of C(100), with [100] along [001], in 12.7 Å² and 44 atoms; the film is strained by +3.0% and +3.0% in the plane and −2.5% along its normal", "values": {"electron_barrier_eV": null, "hole_barrier_eV": null, "work_of_separation_J_per_m2": null, "shortest_distance_across_A": null, "interface_dipole_eV": null}, "standard_errors": {}, "definitions": {"electron_barrier_eV": "The substrate's conduction edge less the Fermi level.", "hole_barrier_eV": "The Fermi level less the substrate's valence edge.", "work_of_separation_J_per_m2": "The energy to part the interface into two relaxed slabs, with the film still strained.", "shortest_distance_across_A": "The shortest distance between an atom of the substrate and one of the film.", "interface_dipole_eV": "How far joining raises the film's levels against the substrate's, from where a common vacuum level puts them."}, "search": ["C ends, before relaxing and in one cell of its face, in C, C at 0.9 Å, C at 1.8 Å, C at 2.7 Å", "NbAs ends, before relaxing and in one cell of its face, in Nb, As at 1.0 Å, Nb at 2.9 Å", "the far face of C, away from the interface, is capped with hydrogen, which the count of atoms includes"], "other_endings": [], "bonding": null, "structure": {"cell_A": [[2.516, 2.516, 0.0], [-2.516, 2.516, 0.0], [0.0, 0.0, 38.4]], "symbols": "C C C C C C C C C C C C C C C C H H C C C C C C C C C C C C C C C C H H As Nb As Nb As Nb As Nb", "substrate_atoms": 36, "positions_from_the_learned_potential_A": [[0.15, 1.26, 7.53], [2.51, 2.52, 8.37], [-1.26, 2.52, 9.27], [-1.26, 3.77, 10.15], [-0.0, 1.26, 11.04], [0.0, 0.0, 11.92], [-1.26, 2.52, 12.81], [1.26, 1.26, 13.7], [0.0, 1.26, 14.59], [0.0, 0.0, 15.48], [-1.26, 2.52, 16.37], [1.26, 1.26, 17.26], [-0.0, 1.26, 18.15], [-0.0, 0.0, 19.04], [-1.23, 2.52, 19.95], [-1.26, 3.77, 20.8], [-0.25, 1.26, 6.52], [1.15, 1.26, 7.28], [0.15, 3.78, 7.53], [-0.01, 2.52, 8.37], [1.26, 2.52, 9.27], [-1.26, 1.26, 10.15], [-0.0, 3.77, 11.04], [0.0, 2.52, 11.92], [1.26, 2.52, 12.81], [-1.26, 1.26, 13.7], [0.0, 3.77, 14.59], [0.0, 2.52, 15.48], [1.26, 2.52, 16.37], [1.26, 3.77, 17.26], [-0.0, 3.78, 18.15], [-0.0, 2.52, 19.02], [1.22, 2.52, 19.95], [1.25, 3.78, 20.81], [-0.25, 3.78, 6.52], [1.15, 3.77, 7.28], [1.25, 3.78, 31.88], [1.25, 1.26, 30.99], [2.51, 2.51, 29.02], [-0.0, 2.51, 28.09], [1.25, 1.26, 26.16], [1.25, 3.77, 25.23], [-0.0, 2.51, 23.35], [-0.0, 0.0, 22.31]], "relaxed_positions_A": [[0.15, 1.26, 7.53], [2.51, 2.52, 8.37], [-1.26, 2.52, 9.27], [-1.26, 3.77, 10.15], [-0.0, 1.26, 11.04], [0.0, 0.0, 11.92], [-1.26, 2.52, 12.81], [1.26, 1.26, 13.7], [0.0, 1.26, 14.59], [0.0, 0.0, 15.48], [-1.26, 2.52, 16.37], [1.26, 1.26, 17.26], [0.0, 1.26, 18.15], [-0.0, 0.0, 19.05], [-1.23, 2.52, 19.96], [-1.26, 3.77, 20.81], [-0.25, 1.26, 6.52], [1.15, 1.26, 7.28], [0.15, 3.78, 7.53], [-0.01, 2.52, 8.37], [1.26, 2.52, 9.27], [-1.26, 1.26, 10.15], [-0.0, 3.77, 11.04], [0.0, 2.52, 11.92], [1.26, 2.52, 12.81], [-1.26, 1.26, 13.7], [0.0, 3.77, 14.59], [0.0, 2.52, 15.48], [1.26, 2.52, 16.37], [1.26, 3.77, 17.26], [-0.0, 3.78, 18.15], [-0.0, 2.52, 19.02], [1.23, 2.52, 19.96], [1.26, 3.78, 20.82], [-0.25, 3.78, 6.52], [1.15, 3.77, 7.28], [1.25, 3.78, 32.03], [1.26, 1.27, 31.13], [2.52, 2.52, 29.16], [0.0, 2.52, 28.23], [1.26, 1.26, 26.29], [1.26, 3.78, 25.36], [0.0, 2.52, 23.46], [0.0, 0.0, 22.37]], "largest_force_eV_per_A": 0.058}, "notes_on_the_results": {"warnings": ["Alone, the slab of C has states deep in its gap, as a face that isn't fully reconstructed does. Its bare levels, the dipole and the work may therefore be far from a real surface's, and so may the line-up where the crystals hardly bond.", "Alone, the slab of NbAs has rearranged, moving an atom of Nb by 2.1 Å. Its bare levels are that slab's, and the work is measured against it.", "The new slab is one more start, and not a search of the face's reconstructions, and the second joined cell is one more placing. A lower joined cell would have a higher work, and could have another line-up and dipole. The comparison with measurements had each search's own bare slabs and joined cell, so it doesn't test a work that is found this way.", "The two joined cells are within 0.15 J/m² of each other, so either may form."], "why_null": "Values of bare_ionisation_energy_eV, bare_electron_affinity_eV, work_of_separation_J_per_m2, interface_dipole_eV, electron_barrier_eV, hole_barrier_eV, shortest_distance_across_A and bonding that aren't known to be sound are left out."}, "run_times": ["structure search with the learned potential PET-MAD and D3 (44 atoms): 147 s on 16 vCPUs (AMD EPYC).", "r²SCAN+rVV10 potentials and edges of a bulk crystal in our DFT code (2 atoms): 7 s on 16 vCPUs (AMD EPYC).", "HSE06 band edges of a bulk crystal in our DFT code (2 atoms): 4 s on 16 vCPUs (AMD EPYC).", "r²SCAN+rVV10 relaxation of a slab in our DFT code, 3 runs (8 to 44 atoms): 38 to 98 s each on 16 vCPUs (AMD EPYC, Intel Xeon).", "r²SCAN+rVV10 single point of a slab in our DFT code, 3 runs (8 to 44 atoms): 7 to 47 s each on 16 vCPUs (AMD EPYC).", "r²SCAN+rVV10 single point of a slab in our DFT code, 5 runs (8 to 44 atoms): 14 to 196 s each on 8 vCPUs (AMD EPYC, Intel Xeon).", "potentials and band edges of a bulk crystal in our DFT code, in r²SCAN+rVV10 (2 atoms): 6 s on 16 vCPUs (AMD EPYC).", "r²SCAN+rVV10 relaxation of a slab in our DFT code, 2 runs (8 to 44 atoms): 67 to 96 s each on 8 vCPUs (AMD EPYC, Intel Xeon).", "search of a film's placings with the learned potential PET-MAD and D3 (44 atoms): 59 s on 16 vCPUs (AMD EPYC).", "HSE06 band edges of C, at listed points and over the zone, in our DFT code (2 atoms): 6 s on 16 vCPUs (AMD EPYC)."]}